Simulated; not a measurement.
{"material": "Fd-3m MgAl₂O₄(100) on Fm-3m YN(100)", "family": "junctions of semiconductors and insulators", "design": {"substrate": "YN", "film": "MgAl2O4", "fit": 1}, "method": "One abrupt interface between two stoichiometric slabs in vacuum, at 0 K, with the film strained to the substrate. Indices are on the axes of each space group's standard setting. Each crystal was relaxed beforehand in r²SCAN+rVV10 in VASP. The learned potential PET-MAD ranked its faces and endings, and with D3 chose the arrangement, and but for magnetic metals and some other magnets set the film's thinning and inner displacements and each slab's far face, which DFT holds as they are. r²SCAN+rVV10 in our DFT code (PAW, 480 eV, dipole correction) relaxed up to 6 Å on each side of the interface, and the same atoms of each slab alone, for up to three pairs of endings. The values are those of the pair with the highest work of separation less the cost of its two cuts, which is the potential's less what the bare slabs gain in DFT. A further search with PET-MAD and D3 then tried MgAl₂O₄(100) ending in a chessboard of its tetrahedral cations, which needs a doubled cell. Its best pair of endings was relaxed in the same way, with its next if that was within 0.5 J/m², unless the potential put them over 1.5 J/m² behind the first search's best. They're ranked against single points of the first search's leading pair on that build, whose relaxed bare substrate they use where they share it. In that ranking the cuts' costs are from the bare slabs' DFT energies, with the potential's allowance for one face of a slab having relaxed more than the other. Any lead of under 0.4 J/m² then counts as a tie. Band edges are those of the unstrained bulk crystals in HSE06, plus any spin–orbit shift, lined up by the atoms' potentials in each slab's middle, and followed to the interface along any field there. The spin–orbit shifts of YN are from r²SCAN in VASP.", "check_against_measurements": {"summary": "The valence offsets were compared with published measurements on 103 pairs, whatever face was measured, and the conduction offsets on 40, many of them derived from measured gaps. They were 0.91 and 0.93 eV off (root mean square). Half of the valence offsets were within 0.38 eV, but 19 missed by over 1 eV, and the worst by 3.9 eV. Sorted afterwards, those with a face that is said to be made neutral by a partly filled plane, or with a warning of a field, did no better than predicting no change, and those with a gap of over 6 eV were about 1.2 eV off. The work and the dipole are unchecked. About a fifth of the library was added after this comparison: most of its magnets, ordered alloys and semimetals, every crystal of over 24 atoms, and those with Pr, Nd or a noble gas.", "properties": {"valence offset": {"bar": "missed, with a mean error in a change of 0.92 eV, against a bar of 0.35 and 1.76 for predicting no change", "least_change_taken_as_resolved": "0.95 eV"}, "conduction offset": {"bar": "missed, with a mean error in a change of 0.70 eV, against a bar of 0.35 and 1.42 for predicting no change", "least_change_taken_as_resolved": "0.95 eV"}}}, "known_limit": "Our DFT code often warns that a k-mesh, which is shifted off Γ, lacks the crystal's symmetry. For 107 bulk crystals with that warning, the HSE06 gaps were within 0.1 eV of VASP's. Its effect on the slabs is untested.", "warnings": ["Nothing tests how far the two crystals would react in time, or whether this interface could be grown. Other faces, endings or oxygen contents can give very different values."], "caution": "Some of these results are doubtful; see the notes after them.", "substrate": {"formula": "YN", "space_group": "Fm-3m", "lattice_lengths_A": [4.887, 4.887, 4.887], "face": "(100)", "cells_in_the_ending": 1, "outer_planes_before_relaxing": "YN, YN at 2.4 Å", "on_the_relaxed_bare_face": "each element's outermost atom lies at a depth of 0.0 Å for Y and 0.0 Å for N", "hse06_gap_eV": 1.06, "r2scan_rvv10_gap_without_spin_orbit_coupling_eV": 0.55, "spin_orbit_coupling_included": true, "bare_ionisation_energy_eV": 3.98, "bare_electron_affinity_eV": 2.92}, "film": {"formula": "MgAl2O4", "space_group": "Fd-3m", "lattice_lengths_A": [8.062, 8.062, 8.062], "face": "(100)", "cells_in_the_ending": 2, "outer_planes_before_relaxing": "Mg, Al₄O₈ at 1.0 Å, Mg₂ at 2.0 Å, Al₄O₈ at 3.0 Å", "on_the_relaxed_bare_face": "each element's outermost atom lies at a depth of 0.0 Å for Mg, 0.3 Å for O and 0.6 Å for Al", "note": "The lattice lengths are the unstrained crystal's, and the bare levels the strained film's.", "hse06_gap_eV": 7.27, "r2scan_rvv10_gap_without_spin_orbit_coupling_eV": 6.23, "spin_orbit_coupling_included": false, "bare_ionisation_energy_eV": null, "bare_electron_affinity_eV": null}, "fit": "2 cells of MgAl₂O₄(100) on 5 of YN(100), with [010] along [01-3], in 59.7 Å² and 226 atoms; the film is strained by −4.2% and −4.2% in the plane and +4.4% along its normal", "values": {"valence_offset_eV": -3.54, "conduction_offset_eV": 2.67, "work_of_separation_J_per_m2": null, "shortest_distance_across_A": 2.0, "interface_dipole_eV": null, "alignment": "straddling (type I), with the lower conduction edge in YN and the higher valence edge in YN"}, "standard_errors": {}, "definitions": {"valence_offset_eV": "The film's valence edge less the substrate's.", "conduction_offset_eV": "The film's conduction edge less the substrate's.", "work_of_separation_J_per_m2": "The energy to part the interface into two relaxed slabs, with the film still strained.", "shortest_distance_across_A": "The shortest distance between an atom of the substrate and one of the film.", "interface_dipole_eV": "How far joining raises the film's levels against the substrate's, from where a common vacuum level puts them."}, "search": ["YN ends, before relaxing and in one cell of its face, in YN, YN at 2.4 Å", "MgAl₂O₄(100) is made neutral by a partly filled outer plane, and ends, before relaxing and in 2 cells of its face, in Mg, Al₄O₈ at 1.0 Å, Mg₂ at 2.0 Å, Al₄O₈ at 3.0 Å"], "other_endings": null, "bonding": "shortest distance across 2.00 Å (Al–N, the film's atom first); contacts within 1.17 times their covalent radii and 0.7 Å of both atoms' shortest: Al–N 1.7 per nm² at 2.00 Å, Mg–N 1.7 per nm² at 2.03 Å, O–Y 6.7 per nm² at 2.47–2.69 Å, Al–Y 5.0 per nm² at 3.09–3.20 Å", "structure": {"cell_A": [[3.455, 6.911, 0.0], [-6.911, 3.455, 0.0], [0.0, 0.0, 56.0]], "symbols": "Y N Y N Y N Y N Y N Y N Y N Y N Y N Y N Y N Y N Y N Y N Y N Y N Y N Y N Y N Y N Y N Y N Y N Y N Y N Y N Y N Y N Y N Y N Y N Y N Y N Y N Y N Y N Y N Y N Y N Y N Y N Y N Y N Y N Y N Y N Y N Y N Y N Y N Mg O O O O Al Al Al Al O O O O Mg Mg O O O O Al Al Al Al O O O O Mg Mg O O O O Al Al Al Al O O O O Mg Mg O O O O Al Al Al Al O O O O Mg Mg O O O O Al Al Al Al O O O O Mg Mg O O O O Al Al Al Al O O O O Mg Mg O O O O Al Al Al Al O O O O Mg Mg O O O O Al Al Al Al O O O O Mg Mg O O O O Al Al Al Al O O O O Mg", "substrate_atoms": 100, "positions_from_the_learned_potential_A": [[-1.73, 5.18, 7.03], [-0.0, 6.91, 7.06], [-3.45, 3.46, 9.41], [-1.73, 5.18, 9.39], [-1.73, 5.18, 11.86], [-0.0, 3.46, 11.86], [-0.0, 6.91, 14.3], [-1.73, 5.18, 14.3], [-1.73, 5.18, 16.75], [-3.46, 6.91, 16.75], [-3.46, 3.46, 19.19], [-1.73, 5.18, 19.19], [-1.73, 5.18, 21.63], [-0.0, 3.46, 21.63], [-3.46, 3.46, 24.08], [-1.73, 5.18, 24.08], [-1.72, 5.16, 26.53], [-3.47, 6.92, 26.55], [-3.47, 3.38, 28.86], [-1.72, 5.14, 28.93], [-1.73, 8.64, 7.03], [-3.46, 3.45, 7.06], [-3.45, 6.91, 9.41], [-1.73, 8.64, 9.39], [-1.73, 8.64, 11.86], [-0.0, 6.91, 11.86], [-3.46, 3.46, 14.3], [-1.73, 8.64, 14.3], [-1.73, 8.64, 16.75], [-3.46, 10.37, 16.75], [-3.46, 6.91, 19.19], [-1.73, 8.64, 19.19], [-1.73, 8.64, 21.63], [-0.0, 6.91, 21.63], [-3.46, 6.91, 24.08], [-1.73, 8.64, 24.08], [-1.78, 8.66, 26.5], [-0.02, 0.01, 26.52], [-3.41, 6.97, 28.97], [-1.79, 8.67, 28.75], [-5.18, 5.18, 7.03], [-3.46, 6.91, 7.06], [-6.91, 3.46, 9.41], [-5.19, 5.18, 9.39], [-5.18, 5.18, 11.86], [-3.46, 3.46, 11.86], [-3.46, 6.91, 14.3], [-5.18, 5.18, 14.3], [-5.18, 5.18, 16.75], [-0.0, 3.46, 16.75], [0.0, 0.0, 19.19], [-5.18, 5.18, 19.19], [-5.18, 5.18, 21.63], [-3.46, 3.46, 21.63], [0.0, 0.0, 24.08], [-5.18, 5.18, 24.08], [-5.18, 5.19, 26.55], [0.02, 3.46, 26.58], [-6.88, 3.5, 29.18], [-5.14, 5.22, 28.9], [1.73, 5.18, 7.03], [3.45, 6.91, 7.06], [0.0, 3.46, 9.41], [1.72, 5.18, 9.39], [1.73, 5.18, 11.86], [-3.46, 6.91, 11.86], [-3.46, 10.37, 14.3], [1.73, 5.18, 14.3], [1.73, 5.18, 16.75], [-0.0, 6.91, 16.75], [-0.0, 3.46, 19.19], [1.73, 5.18, 19.19], [1.73, 5.18, 21.63], [-3.46, 6.91, 21.63], [-0.0, 3.46, 24.08], [1.73, 5.18, 24.08], [1.74, 5.2, 26.57], [-0.0, 6.88, 26.51], [0.05, 3.36, 28.95], [1.69, 5.28, 29.07], [-1.73, 1.73, 7.03], [-0.0, 3.45, 7.06], [0.0, 6.91, 9.41], [-1.73, 1.73, 9.39], [-1.73, 1.73, 11.86], [3.46, 6.91, 11.86], [-0.0, 3.46, 14.3], [-1.73, 1.73, 14.3], [-1.73, 1.73, 16.75], [-3.46, 3.46, 16.75], [-0.0, 6.91, 19.19], [-1.73, 1.73, 19.19], [-1.73, 1.73, 21.63], [3.46, 6.91, 21.63], [-0.0, 6.91, 24.08], [-1.73, 1.73, 24.08], [-1.7, 1.69, 26.53], [-3.44, 3.46, 26.55], [-0.04, 6.95, 28.84], [-1.79, 1.66, 28.86], [-0.35, 2.24, 48.97], [-3.06, 5.32, 48.61], [-0.02, 6.33, 48.61], [2.22, 7.26, 48.63], [-5.41, 4.71, 48.63], [0.54, 7.98, 48.29], [-3.79, 3.72, 48.3], [-4.5, 6.3, 48.29], [1.52, 5.49, 48.31], [0.75, 3.74, 48.39], [-2.12, 2.78, 48.39], [-1.03, 8.95, 48.24], [-3.83, 8.02, 48.23], [-1.54, 5.81, 47.58], [-6.64, 3.83, 47.42], [-3.67, 3.57, 46.43], [-4.62, 6.36, 46.43], [1.52, 5.29, 46.43], [0.6, 8.1, 46.43], [-1.96, 2.81, 46.32], [-1.11, 8.81, 46.32], [-3.67, 7.96, 46.32], [0.61, 3.66, 46.32], [-1.98, 7.15, 46.17], [-1.07, 4.43, 46.2], [-0.26, 1.99, 46.28], [-2.78, 9.56, 46.07], [-4.13, 4.97, 45.25], [1.04, 6.69, 45.25], [0.53, 3.58, 44.4], [-3.58, 7.96, 44.36], [-1.19, 8.76, 44.36], [-1.85, 2.79, 44.4], [-2.82, 9.66, 44.19], [-0.23, 1.89, 44.23], [-1.1, 4.5, 44.23], [-1.96, 7.07, 44.23], [-2.72, 5.38, 44.04], [-5.52, 4.46, 44.05], [2.46, 7.12, 44.05], [-0.33, 6.18, 44.04], [1.93, 4.06, 43.17], [-3.26, 2.33, 43.17], [-0.2, 1.8, 42.28], [-1.13, 4.59, 42.28], [-1.93, 6.99, 42.28], [-2.86, 9.77, 42.28], [-5.41, 4.49, 42.11], [2.36, 7.08, 42.11], [-0.23, 6.22, 42.11], [-2.82, 5.36, 42.11], [1.46, 5.45, 41.95], [-4.52, 6.12, 41.95], [-3.72, 3.73, 41.95], [0.67, 7.85, 41.95], [-0.66, 3.2, 41.06], [-2.39, 8.38, 41.06], [-2.92, 5.32, 40.17], [-0.13, 6.25, 40.17], [2.26, 7.05, 40.17], [-5.32, 4.53, 40.17], [0.63, 7.95, 40.01], [-3.69, 3.63, 40.01], [-4.55, 6.22, 40.01], [1.5, 5.36, 40.01], [0.73, 3.66, 39.85], [-2.06, 2.73, 39.85], [-1.0, 8.85, 39.85], [-3.78, 7.92, 39.85], [-1.53, 5.79, 38.96], [0.2, 0.61, 38.96], [-3.65, 3.53, 38.07], [-4.58, 6.32, 38.07], [1.53, 5.26, 38.07], [0.6, 8.05, 38.07], [-1.96, 2.77, 37.9], [-1.09, 8.81, 37.9], [-3.69, 7.95, 37.9], [0.63, 3.63, 37.9], [-1.99, 7.18, 37.74], [-1.06, 4.4, 37.74], [-0.26, 2.0, 37.74], [-2.79, 9.58, 37.74], [-4.12, 4.92, 36.85], [1.06, 6.65, 36.85], [0.52, 3.6, 35.95], [-3.59, 7.97, 35.97], [-1.19, 8.78, 35.97], [-1.87, 2.8, 35.96], [-2.84, 9.66, 35.8], [-0.26, 1.88, 35.82], [-1.1, 4.49, 35.81], [-1.95, 7.11, 35.82], [-2.7, 5.42, 35.65], [-5.54, 4.45, 35.67], [2.44, 7.09, 35.62], [-0.32, 6.2, 35.62], [1.9, 4.17, 34.77], [-3.24, 2.26, 34.76], [-0.23, 1.76, 33.89], [-1.13, 4.64, 33.78], [-1.89, 7.03, 33.81], [-2.84, 9.71, 33.84], [-5.45, 4.48, 33.78], [2.4, 7.01, 33.56], [-0.2, 6.24, 33.74], [-2.84, 5.44, 33.76], [1.42, 5.47, 33.47], [-4.58, 6.16, 33.63], [-3.72, 3.78, 33.74], [0.71, 7.85, 33.45], [-0.57, 3.14, 32.69], [-2.39, 8.37, 32.44], [-3.04, 5.37, 31.84], [-0.03, 6.4, 31.27], [2.35, 7.06, 31.57], [-5.35, 4.52, 31.88], [0.79, 8.1, 31.58], [-3.74, 3.64, 31.95], [-4.71, 6.23, 31.77], [1.57, 5.38, 31.07], [0.63, 3.74, 31.31], [-2.07, 3.01, 31.48], [-0.83, 8.95, 31.46], [-3.85, 7.76, 31.29], [-1.41, 5.04, 30.93]], "relaxed_positions_A": [[-1.73, 5.18, 7.03], [-0.0, 6.91, 7.06], [-3.45, 3.46, 9.41], [-1.73, 5.18, 9.39], [-1.73, 5.18, 11.86], [0.0, 3.46, 11.86], [0.0, 6.91, 14.3], [-1.73, 5.18, 14.3], [-1.73, 5.18, 16.75], [-3.46, 6.91, 16.75], [-3.46, 3.46, 19.19], [-1.73, 5.18, 19.19], [-1.73, 5.18, 21.63], [0.0, 3.46, 21.63], [-3.46, 3.46, 24.08], [-1.73, 5.18, 24.08], [-1.72, 5.17, 26.52], [-3.47, 6.92, 26.54], [-3.48, 3.39, 28.86], [-1.73, 5.14, 28.92], [-1.73, 8.64, 7.03], [-3.46, 3.45, 7.06], [-3.45, 6.91, 9.41], [-1.73, 8.64, 9.39], [-1.73, 8.64, 11.86], [0.0, 6.91, 11.86], [-3.46, 3.46, 14.3], [-1.73, 8.64, 14.3], [-1.73, 8.64, 16.75], [-3.46, 10.37, 16.75], [-3.46, 6.91, 19.19], [-1.73, 8.64, 19.19], [-1.73, 8.64, 21.63], [0.0, 6.91, 21.63], [-3.46, 6.91, 24.08], [-1.73, 8.64, 24.08], [-1.77, 8.66, 26.49], [-0.02, 0.01, 26.52], [-3.41, 6.97, 28.95], [-1.78, 8.65, 28.74], [-5.18, 5.18, 7.03], [-3.46, 6.91, 7.06], [-6.91, 3.46, 9.41], [-5.19, 5.18, 9.39], [-5.18, 5.18, 11.86], [-3.46, 3.46, 11.86], [-3.46, 6.91, 14.3], [-5.18, 5.18, 14.3], [-5.18, 5.18, 16.75], [0.0, 3.46, 16.75], [0.0, 0.0, 19.19], [-5.18, 5.18, 19.19], [-5.18, 5.18, 21.63], [-3.46, 3.46, 21.63], [0.0, 0.0, 24.08], [-5.18, 5.18, 24.08], [-5.18, 5.19, 26.53], [0.01, 3.45, 26.57], [-6.88, 3.5, 29.15], [-5.15, 5.22, 28.89], [1.73, 5.18, 7.03], [3.45, 6.91, 7.06], [0.0, 3.46, 9.41], [1.72, 5.18, 9.39], [1.73, 5.18, 11.86], [-3.46, 6.91, 11.86], [-3.46, 10.37, 14.3], [1.73, 5.18, 14.3], [1.73, 5.18, 16.75], [0.0, 6.91, 16.75], [0.0, 3.46, 19.19], [1.73, 5.18, 19.19], [1.73, 5.18, 21.63], [-3.46, 6.91, 21.63], [0.0, 3.46, 24.08], [1.73, 5.18, 24.08], [1.74, 5.2, 26.55], [0.0, 6.88, 26.5], [0.04, 3.35, 28.95], [1.7, 5.27, 29.05], [-1.73, 1.73, 7.03], [-0.0, 3.45, 7.06], [0.0, 6.91, 9.41], [-1.73, 1.73, 9.39], [-1.73, 1.73, 11.86], [3.46, 6.91, 11.86], [0.0, 3.46, 14.3], [-1.73, 1.73, 14.3], [-1.73, 1.73, 16.75], [-3.46, 3.46, 16.75], [0.0, 6.91, 19.19], [-1.73, 1.73, 19.19], [-1.73, 1.73, 21.63], [3.46, 6.91, 21.63], [0.0, 6.91, 24.08], [-1.73, 1.73, 24.08], [-1.7, 1.7, 26.52], [-3.45, 3.46, 26.54], [-0.05, 6.95, 28.84], [-1.79, 1.67, 28.87], [-0.34, 2.24, 49.02], [-3.05, 5.33, 48.66], [-0.02, 6.34, 48.66], [2.23, 7.26, 48.68], [-5.41, 4.71, 48.68], [0.54, 7.99, 48.34], [-3.78, 3.73, 48.35], [-4.49, 6.31, 48.34], [1.52, 5.49, 48.36], [0.76, 3.74, 48.44], [-2.11, 2.79, 48.43], [-1.02, 8.95, 48.28], [-3.82, 8.02, 48.28], [-1.53, 5.82, 47.63], [-6.63, 3.84, 47.46], [-3.66, 3.57, 46.48], [-4.61, 6.37, 46.48], [1.52, 5.3, 46.48], [0.6, 8.11, 46.48], [-1.96, 2.81, 46.37], [-1.11, 8.82, 46.37], [-3.67, 7.96, 46.37], [0.62, 3.67, 46.37], [-1.98, 7.16, 46.22], [-1.07, 4.43, 46.24], [-0.26, 2.0, 46.33], [-2.78, 9.57, 46.12], [-4.12, 4.97, 45.29], [1.05, 6.69, 45.3], [0.53, 3.59, 44.45], [-3.58, 7.97, 44.41], [-1.18, 8.77, 44.41], [-1.84, 2.8, 44.45], [-2.81, 9.66, 44.24], [-0.22, 1.9, 44.28], [-1.09, 4.5, 44.28], [-1.95, 7.08, 44.28], [-2.72, 5.39, 44.09], [-5.51, 4.47, 44.09], [2.47, 7.12, 44.09], [-0.32, 6.19, 44.09], [1.93, 4.07, 43.22], [-3.25, 2.34, 43.22], [-0.19, 1.81, 42.33], [-1.12, 4.6, 42.33], [-1.92, 6.99, 42.33], [-2.85, 9.78, 42.33], [-5.41, 4.5, 42.16], [2.37, 7.09, 42.16], [-0.23, 6.23, 42.16], [-2.82, 5.36, 42.16], [1.47, 5.46, 42.0], [-4.51, 6.13, 42.0], [-3.71, 3.73, 42.0], [0.67, 7.86, 42.0], [-0.66, 3.2, 41.11], [-2.39, 8.39, 41.11], [-2.91, 5.33, 40.22], [-0.13, 6.26, 40.22], [2.27, 7.06, 40.22], [-5.31, 4.53, 40.22], [0.64, 7.95, 40.06], [-3.68, 3.64, 40.06], [-4.54, 6.23, 40.06], [1.5, 5.36, 40.06], [0.74, 3.67, 39.9], [-2.05, 2.74, 39.9], [-0.99, 8.85, 39.9], [-3.78, 7.92, 39.9], [-1.52, 5.79, 39.01], [0.21, 0.61, 39.01], [-3.65, 3.54, 38.12], [-4.58, 6.32, 38.12], [1.53, 5.26, 38.12], [0.61, 8.05, 38.12], [-1.95, 2.77, 37.95], [-1.09, 8.82, 37.95], [-3.68, 7.95, 37.95], [0.64, 3.63, 37.95], [-1.99, 7.19, 37.79], [-1.06, 4.4, 37.79], [-0.26, 2.0, 37.79], [-2.78, 9.58, 37.79], [-4.11, 4.93, 36.9], [1.07, 6.66, 36.9], [0.53, 3.6, 36.0], [-3.58, 7.98, 36.02], [-1.18, 8.78, 36.01], [-1.86, 2.81, 36.01], [-2.83, 9.67, 35.83], [-0.25, 1.88, 35.85], [-1.09, 4.5, 35.84], [-1.95, 7.11, 35.85], [-2.7, 5.43, 35.69], [-5.53, 4.45, 35.7], [2.45, 7.09, 35.67], [-0.32, 6.21, 35.67], [1.91, 4.17, 34.8], [-3.22, 2.25, 34.79], [-0.22, 1.76, 33.92], [-1.11, 4.64, 33.83], [-1.88, 7.04, 33.84], [-2.83, 9.72, 33.87], [-5.44, 4.49, 33.8], [2.41, 7.01, 33.55], [-0.18, 6.25, 33.78], [-2.83, 5.44, 33.79], [1.42, 5.48, 33.51], [-4.56, 6.17, 33.66], [-3.7, 3.79, 33.77], [0.72, 7.85, 33.46], [-0.55, 3.15, 32.71], [-2.38, 8.38, 32.45], [-3.01, 5.38, 31.87], [-0.01, 6.4, 31.24], [2.36, 7.05, 31.59], [-5.34, 4.53, 31.92], [0.8, 8.1, 31.58], [-3.73, 3.65, 31.97], [-4.69, 6.23, 31.79], [1.59, 5.38, 31.05], [0.65, 3.75, 31.32], [-2.05, 3.01, 31.51], [-0.81, 8.96, 31.47], [-3.84, 7.76, 31.3], [-1.39, 5.04, 30.93]], "largest_force_eV_per_A": 0.023}, "notes_on_the_results": {"warnings": ["MgAl₂O₄'s bare levels, and so the dipole, are those of its partly filled plane, and may be far from a real surface's. So may the line-up, where the crystals hardly bond.", "The comparison with measurements was made on an earlier build than this pair's runs, and wasn't repeated on theirs."], "why_null": "Values of other_endings, bare_ionisation_energy_eV, bare_electron_affinity_eV, work_of_separation_J_per_m2 and interface_dipole_eV that aren't known to be sound are left out."}, "run_times": ["structure search with the learned potential PET-MAD and D3 (226 atoms): 665 s on 16 vCPUs (AMD EPYC).", "r²SCAN+rVV10 potentials and edges of a bulk crystal in our DFT code, 2 runs (2 to 14 atoms): 4 s each on 16 vCPUs (AMD EPYC).", "HSE06 band edges of a bulk crystal in our DFT code, 2 runs (2 to 14 atoms): 5 to 11 s each on 16 vCPUs (AMD EPYC, Intel Xeon).", "r²SCAN+rVV10 relaxation of a slab in our DFT code, 3 runs (100 to 226 atoms): 34 to 589 s each on 16 vCPUs (Intel Xeon).", "r²SCAN+rVV10 single point of a slab in our DFT code, 3 runs (100 to 226 atoms): 83 to 353 s each on 16 vCPUs (AMD EPYC).", "structure search with the learned potential PET-MAD and D3 (226 atoms): 530 s on 16 vCPUs (AMD EPYC).", "r²SCAN+rVV10 single point of a slab in our DFT code, 2 runs (226 atoms): 155 to 423 s each on 32 vCPUs (AMD EPYC, Intel Xeon).", "r²SCAN+rVV10 single point of a slab in our DFT code (100 atoms): 67 s on 16 vCPUs (AMD EPYC).", "r²SCAN+rVV10 single point of a slab in our DFT code, 2 runs (126 atoms): 114 to 132 s each on 8 vCPUs (AMD EPYC).", "potentials and band edges of a bulk crystal in our DFT code, in r²SCAN+rVV10, 2 runs (2 to 14 atoms): 8 to 9 s each on 16 vCPUs (AMD EPYC, Intel Xeon).", "r²SCAN+rVV10 relaxation of a slab in our DFT code (226 atoms): 463 s on 16 vCPUs (Intel Xeon).", "r²SCAN+rVV10 relaxation of a slab in our DFT code (126 atoms): 90 s on 8 vCPUs (AMD EPYC).", "energies of bare slabs, with their faces cut and relaxed, in the learned potential PET-MAD with D3 (126 atoms): 96 s on 4 vCPUs (AMD EPYC).", "HSE06 band edges of YN, at listed points and over the zone, in our DFT code (2 atoms): 8 s on 16 vCPUs (Intel Xeon).", "HSE06 band edges of MgAl₂O₄, at listed points and over the zone, in our DFT code (14 atoms): 17 s on 16 vCPUs (AMD EPYC)."]}